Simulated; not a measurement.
{"series": "Local modes of Hf_In–O_i(+1) across hosts", "what_changes": "the host", "about": "These values are gathered from the members' own records, and the series may have further members that aren't given here. A pair of members is compared in the methods that have both. The methods disagree on it if two put it in opposite orders, each by more than any stated margin, and it's otherwise too close to tell if one is within that margin. Signs are counted likewise. A percentage is null where the mean size is within the margin. Agreement between methods doesn't show that they're right.", "quantities": [{"quantity": "the harmonic wavenumber of the highest local vibrational mode of the defect's light atoms and their neighbours, in cm⁻¹", "methods_and_checks": ["Plane-wave PAW DFT in VASP, by finite displacements, in cells of 64 to 224 sites. Each method relaxes the defect itself, on one fixed lattice. A mode counts as local only outside the host's phonon bands, so a defect with none may still vibrate faster than one whose mode lies in a gap between them. Another method's value is for the mode that is highest in r²SCAN, though it may not be that method's own highest. It's r²SCAN's value times their ratio, which may be from a smaller cell or fewer k-points. A small v is a vacancy. For modes of heavier atoms, r²SCAN passed a check against 45 measured lines in semiconductors, with none in an oxide. It found no mode for one. Its harmonic values of the rest were 2.0% off on average and 9% at worst, and its changes between defects in one host were 8% off, with the right sign in 269 of the 270 that were over 3%. HSE06 was about 2% off, and PBEsol and RPBE 3 to 4% too low."], "members": [{"member": "bixbyite In₂O₃", "note": "In r²SCAN it lies 46% above the host's phonon bands. The light atom with the largest share is O (49%), which is nearest to O at 1.48 Å and Hf at 2.08 Å.", "r²SCAN": 916.0, "HSE06": 1003.0, "PBEsol": 907.0, "RPBE": 881.0}, {"member": "crystalline InGaZnO₄, with Ga and Zn ordered in rows", "note": "In r²SCAN it lies 41% above the host's phonon bands. The light atom with the largest share is O (47%), which is nearest to O at 1.45 Å and Ga at 1.98 Å.", "r²SCAN": 982.0, "HSE06": 1070.0, "PBEsol": 968.0, "RPBE": 945.0}], "agreement": {"margin": 10.0, "all methods": {"on_each_member's_sign": {"agree": 2, "disagree": 0}, "on_each_pair's_order": {"agree": 1, "disagree": 0}}, "HSE06 against r²SCAN": {"on_each_member's_sign": {"agree": 2, "disagree": 0}, "on_each_pair's_order": {"agree": 1, "disagree": 0}, "mean_difference": 87.5, "mean_absolute_difference_as_percent_of_the_mean_size": 9.2, "mean_absolute_difference_in_changes_between_members_as_percent_of_their_mean_size": 1.5}, "PBEsol against r²SCAN": {"on_each_member's_sign": {"agree": 2, "disagree": 0}, "on_each_pair's_order": {"agree": 1, "disagree": 0}, "mean_difference": -11.5, "mean_absolute_difference_as_percent_of_the_mean_size": 1.2, "mean_absolute_difference_in_changes_between_members_as_percent_of_their_mean_size": 7.6}, "RPBE against r²SCAN": {"on_each_member's_sign": {"agree": 2, "disagree": 0}, "on_each_pair's_order": {"agree": 1, "disagree": 0}, "mean_difference": -36.0, "mean_absolute_difference_as_percent_of_the_mean_size": 3.8, "mean_absolute_difference_in_changes_between_members_as_percent_of_their_mean_size": 3.0}}}]}